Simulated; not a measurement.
{"material": "F-43m HfPdSn(100) on R-3m Ca₂AsI(10-14)", "family": "junctions of semiconductors and insulators", "design": {"substrate": "Ca2AsI", "film": "HfPdSn", "fit": 1}, "method": "One abrupt interface between two stoichiometric slabs in vacuum, at 0 K, with the film strained to the substrate. Each crystal was relaxed beforehand in r²SCAN+rVV10 in VASP. The learned potential PET-MAD ranked its faces and endings, and with D3 chose the arrangement, and but for a ferromagnet set the film's thinning and inner displacements and each slab's far face, which DFT holds as they are. r²SCAN+rVV10 in our DFT code (PAW, 480 eV, dipole correction) relaxed up to 6 Å on each side of the interface, and the same atoms of each slab alone, for up to three pairs of endings. The values are those of the pair with the highest work of separation less what its two cuts cost in the potential. Band edges are those of the unstrained bulk crystals in HSE06, plus any spin–orbit shift from r²SCAN in VASP, lined up by the atoms' potentials in each slab's middle, and followed to the interface along any field there.", "check_against_measurements": {"summary": "The valence offsets were compared with published measurements on 103 pairs, whatever face was measured, and the conduction offsets on 40, many of them derived from measured gaps. They were 0.91 and 0.93 eV off (root mean square). Half of the valence offsets were within 0.38 eV, but 19 missed by over 1 eV, and the worst by 3.9 eV. Sorted afterwards, those with a face that is said to be made neutral by a partly filled plane, or with a warning of a field, did no better than predicting no change, and those with a gap of over 6 eV were about 1.2 eV off. The work and the dipole are unchecked. About a fifth of the library was added after this comparison: most of its magnets, ordered alloys and semimetals, every crystal of over 24 atoms, and those with Pr, Nd or a noble gas.", "properties": {"valence offset": {"bar": "missed, with a mean error in a change of 0.92 eV, against a bar of 0.35 and 1.76 for predicting no change", "least_change_taken_as_resolved": "0.95 eV"}, "conduction offset": {"bar": "missed, with a mean error in a change of 0.70 eV, against a bar of 0.35 and 1.42 for predicting no change", "least_change_taken_as_resolved": "0.95 eV"}}}, "known_limit": "Our DFT code often warns that a k-mesh, which is shifted off Γ, lacks the crystal's symmetry. For 107 bulk crystals with that warning, the HSE06 gaps were within 0.1 eV of VASP's. Its effect on the slabs is untested.", "warnings": ["Nothing tests whether the two crystals would react, or whether this interface could be grown. Other faces, endings or oxygen contents can give very different values."], "caution": "Some of these results are doubtful; see the notes after them.", "substrate": {"formula": "Ca2AsI", "space_group": "R-3m", "lattice_lengths_A": [4.372, 4.372, 22.211], "face": "(10-14)", "cells_in_the_ending": 1, "outer_planes_before_relaxing": "CaAsI, Ca at 0.5 Å", "hse06_gap_eV": 2.1, "spin_orbit_coupling_included": true, "bare_ionisation_energy_eV": 4.27, "bare_electron_affinity_eV": 2.16}, "film": {"formula": "HfPdSn", "space_group": "F-43m", "lattice_lengths_A": [6.301, 6.301, 6.301], "face": "(100)", "cells_in_the_ending": 2, "outer_planes_before_relaxing": "Pd, Hf₂Sn₂ at 1.6 Å", "hse06_gap_eV": 0.58, "spin_orbit_coupling_included": true, "bare_ionisation_energy_eV": 4.41, "bare_electron_affinity_eV": 3.82}, "fit": "4 cells of HfPdSn(100) on 2 of Ca₂AsI(10-14), with [01-1] along [1-210], in 78.4 Å² and 132 atoms; the film is strained by +0.6% and −1.9% in the plane and +0.9% along its normal", "values": {"valence_offset_eV": 1.35, "conduction_offset_eV": -0.17, "work_of_separation_J_per_m2": 1.65, "shortest_distance_across_A": 2.7, "interface_dipole_eV": 1.49, "alignment": "straddling (type I), with the lower conduction edge in HfPdSn and the higher valence edge in HfPdSn"}, "standard_errors": {}, "definitions": {"valence_offset_eV": "The film's valence edge less the substrate's.", "conduction_offset_eV": "The film's conduction edge less the substrate's.", "work_of_separation_J_per_m2": "The energy to part the interface into two relaxed slabs, with the film still strained.", "shortest_distance_across_A": "The shortest distance between an atom of the substrate and one of the film.", "interface_dipole_eV": "How far joining raises the film's levels against the substrate's, from where a common vacuum level puts them."}, "search": ["the learned potential PET-MAD, with D3's dispersion, relaxed 32 placings, and has a work of separation of 1.69 J/m² for this one", "Ca₂AsI ends, before relaxing and in one cell of its face, in CaAsI, Ca at 0.5 Å", "HfPdSn(100) is made neutral by a partly filled outer plane, and ends, before relaxing and in 2 cells of its face, in Pd, Hf₂Sn₂ at 1.6 Å"], "other_endings": [], "bonding": "shortest distance across 2.70 Å (Pd–As, the film's atom first); contacts within 1.17 times their covalent radii and 0.7 Å of both atoms' shortest: Pd–As 2.6 per nm² at 2.70–2.71 Å, Hf–As 2.6 per nm² at 2.82–2.84 Å, Pd–I 2.6 per nm² at 2.87–2.89 Å, Pd–Ca 5.1 per nm² at 2.90–2.97 Å, Sn–Ca 5.1 per nm² at 3.11–3.24 Å, Hf–I 2.6 per nm² at 3.28 Å", "structure": {"cell_A": [[8.744, 0.0, 0.0], [0.0, 8.961, 0.0], [0.0, 0.0, 53.76]], "symbols": "Ca As I Ca Ca As I Ca Ca As I Ca Ca As I Ca Ca As I Ca Ca As I Ca Ca As I Ca Ca As I Ca Ca As I Ca Ca As I Ca Ca As I Ca Ca As I Ca Pd Hf Sn Hf Sn Pd Pd Hf Sn Hf Sn Pd Pd Hf Sn Hf Sn Pd Pd Hf Sn Hf Sn Pd Pd Hf Sn Hf Sn Pd Pd Hf Sn Hf Sn Pd Pd Hf Sn Hf Sn Pd Pd Hf Sn Hf Sn Pd Pd Hf Sn Hf Sn Pd Pd Hf Sn Hf Sn Pd Pd Hf Sn Hf Sn Pd Pd Hf Sn Hf Sn Pd Pd Hf Sn Hf Sn Pd Pd Hf Sn Hf Sn Pd", "substrate_atoms": 48, "positions_from_the_learned_potential_A": [[8.74, 5.43, 7.38], [2.18, 7.23, 7.41], [2.19, 2.83, 7.34], [4.37, 0.18, 7.65], [2.18, 7.48, 10.32], [4.37, 0.43, 10.54], [4.37, 4.91, 10.58], [2.19, 2.34, 10.74], [0.0, 0.66, 13.42], [2.19, 2.56, 13.65], [2.19, 7.04, 13.65], [4.37, 4.47, 13.88], [2.19, 2.79, 16.55], [4.37, 4.69, 16.78], [4.37, 0.21, 16.78], [2.19, 6.6, 17.01], [0.0, 4.92, 19.63], [2.17, 6.82, 19.95], [2.2, 2.3, 19.87], [4.37, 8.66, 20.15], [2.03, 7.02, 22.87], [8.74, 0.14, 23.1], [4.38, 4.37, 22.86], [2.36, 1.91, 23.05], [4.37, 5.43, 7.38], [6.55, 7.23, 7.41], [6.56, 2.83, 7.34], [8.74, 0.18, 7.65], [6.55, 7.48, 10.32], [8.74, 0.43, 10.54], [8.74, 4.91, 10.58], [6.56, 2.34, 10.74], [4.37, 0.66, 13.42], [6.56, 2.56, 13.65], [6.56, 7.04, 13.65], [8.74, 4.47, 13.88], [6.56, 2.79, 16.55], [8.74, 4.69, 16.78], [8.74, 0.21, 16.78], [6.56, 6.6, 17.01], [4.37, 4.93, 19.63], [6.57, 6.82, 19.95], [6.54, 2.3, 19.87], [8.74, 8.73, 20.11], [6.72, 7.02, 22.88], [4.37, 8.85, 23.13], [0.01, 4.49, 22.87], [6.38, 1.9, 23.04], [6.55, 4.46, 46.42], [0.02, 4.47, 45.02], [2.18, 2.38, 45.26], [4.33, 4.47, 45.02], [2.18, 6.55, 45.26], [4.37, 2.22, 43.5], [4.37, 6.71, 43.5], [2.18, 6.7, 41.93], [4.37, 4.46, 41.94], [6.55, 6.71, 41.92], [4.36, 8.94, 41.94], [6.55, 4.46, 40.35], [2.18, 4.46, 40.35], [8.74, 4.46, 38.75], [6.55, 6.7, 38.78], [4.37, 4.46, 38.75], [2.18, 6.7, 38.78], [4.37, 2.22, 37.17], [4.37, 6.7, 37.17], [2.18, 6.7, 35.58], [4.37, 4.46, 35.6], [2.18, 2.22, 35.58], [8.74, 4.46, 35.6], [6.55, 4.46, 34.0], [2.18, 4.46, 34.0], [8.74, 4.46, 32.4], [6.55, 6.7, 32.43], [4.37, 4.46, 32.4], [6.55, 2.22, 32.43], [4.37, 2.22, 30.82], [4.37, 6.7, 30.82], [6.55, 2.19, 29.23], [4.37, 4.47, 29.29], [6.56, 6.73, 29.23], [4.37, 8.94, 29.22], [6.55, 4.47, 27.72], [2.18, 4.47, 27.72], [4.37, 0.09, 25.91], [2.26, 2.26, 26.14], [4.37, 4.37, 26.13], [2.11, 6.66, 26.09], [4.37, 6.68, 24.67], [2.18, 8.94, 46.42], [4.39, 8.95, 45.02], [6.55, 6.86, 45.26], [8.7, 8.95, 45.02], [6.55, 2.07, 45.26], [8.74, 6.7, 43.5], [8.74, 2.22, 43.5], [6.55, 2.22, 41.93], [8.74, 8.94, 41.94], [2.18, 2.23, 41.92], [8.74, 4.46, 41.94], [2.18, 8.94, 40.35], [6.55, 8.94, 40.35], [4.37, 8.94, 38.75], [2.18, 2.22, 38.78], [8.74, 8.94, 38.75], [6.55, 2.22, 38.78], [8.74, 6.7, 37.17], [8.74, 2.22, 37.17], [6.55, 2.22, 35.58], [8.74, 8.94, 35.6], [6.55, 6.7, 35.58], [4.37, 8.94, 35.6], [2.18, 8.94, 34.0], [6.55, 8.94, 34.0], [4.37, 8.94, 32.4], [2.18, 2.22, 32.43], [8.74, 8.94, 32.4], [2.18, 6.7, 32.43], [8.74, 6.7, 30.82], [8.74, 2.22, 30.82], [2.18, 6.73, 29.23], [8.74, 8.95, 29.22], [2.18, 2.19, 29.24], [8.74, 4.46, 29.29], [2.18, 8.93, 27.6], [6.55, 8.94, 27.6], [8.74, 4.57, 26.14], [6.63, 6.66, 26.09], [8.74, 8.8, 25.89], [6.47, 2.27, 26.14], [8.74, 2.24, 24.73]], "relaxed_positions_A": [[8.74, 5.43, 7.38], [2.18, 7.23, 7.41], [2.19, 2.83, 7.34], [4.37, 0.18, 7.65], [2.18, 7.48, 10.32], [4.37, 0.43, 10.54], [4.37, 4.91, 10.58], [2.19, 2.34, 10.74], [0.0, 0.66, 13.42], [2.19, 2.56, 13.65], [2.19, 7.04, 13.65], [4.37, 4.47, 13.88], [2.19, 2.79, 16.55], [4.37, 4.69, 16.78], [4.37, 0.21, 16.78], [2.19, 6.6, 17.01], [-0.0, 4.93, 19.66], [2.17, 6.84, 19.92], [2.2, 2.31, 19.84], [4.37, 8.67, 20.19], [2.05, 7.01, 22.86], [8.74, 0.11, 23.1], [4.37, 4.37, 22.88], [2.33, 1.89, 23.04], [4.37, 5.43, 7.38], [6.55, 7.23, 7.41], [6.56, 2.83, 7.34], [8.74, 0.18, 7.65], [6.55, 7.48, 10.32], [8.74, 0.43, 10.54], [8.74, 4.91, 10.58], [6.56, 2.34, 10.74], [4.37, 0.66, 13.42], [6.56, 2.56, 13.65], [6.56, 7.04, 13.65], [8.74, 4.47, 13.88], [6.56, 2.79, 16.55], [8.74, 4.69, 16.78], [8.74, 0.21, 16.78], [6.56, 6.6, 17.01], [4.37, 4.94, 19.67], [6.57, 6.84, 19.92], [6.54, 2.31, 19.84], [8.74, 8.74, 20.16], [6.69, 7.01, 22.86], [4.37, 8.86, 23.12], [-0.0, 4.48, 22.88], [6.41, 1.89, 23.04], [6.56, 4.46, 46.45], [0.03, 4.47, 45.05], [2.18, 2.38, 45.29], [4.34, 4.47, 45.05], [2.18, 6.55, 45.29], [4.37, 2.23, 43.53], [4.37, 6.71, 43.53], [2.18, 6.7, 41.95], [4.37, 4.47, 41.97], [6.56, 6.71, 41.95], [4.37, 8.95, 41.97], [6.55, 4.47, 40.38], [2.18, 4.47, 40.38], [8.74, 4.47, 38.78], [6.55, 6.71, 38.81], [4.37, 4.47, 38.78], [2.18, 6.71, 38.81], [4.37, 2.23, 37.2], [4.37, 6.71, 37.2], [2.18, 6.71, 35.6], [4.37, 4.47, 35.63], [2.18, 2.23, 35.6], [8.74, 4.47, 35.63], [6.55, 4.47, 34.03], [2.18, 4.47, 34.03], [8.74, 4.47, 32.43], [6.55, 6.71, 32.45], [4.37, 4.47, 32.43], [6.55, 2.23, 32.45], [4.37, 2.23, 30.85], [4.37, 6.71, 30.85], [6.56, 2.2, 29.26], [4.37, 4.47, 29.32], [6.55, 6.73, 29.25], [4.37, 8.94, 29.24], [6.55, 4.48, 27.75], [2.18, 4.48, 27.75], [4.37, 0.04, 25.94], [2.29, 2.26, 26.14], [4.37, 4.41, 26.16], [2.08, 6.67, 26.08], [4.37, 6.64, 24.67], [2.18, 8.94, 46.45], [4.4, 8.95, 45.05], [6.56, 6.86, 45.29], [8.71, 8.95, 45.05], [6.56, 2.07, 45.29], [8.74, 6.71, 43.53], [8.74, 2.23, 43.53], [6.56, 2.22, 41.95], [8.74, 8.95, 41.97], [2.18, 2.23, 41.95], [8.74, 4.47, 41.97], [2.18, 8.95, 40.38], [6.55, 8.95, 40.38], [4.37, 8.95, 38.78], [2.18, 2.23, 38.81], [8.74, 8.95, 38.78], [6.55, 2.23, 38.81], [8.74, 6.71, 37.2], [8.74, 2.23, 37.2], [6.55, 2.23, 35.6], [8.74, 8.95, 35.63], [6.55, 6.71, 35.6], [4.37, 8.95, 35.63], [2.18, 8.95, 34.03], [6.55, 8.95, 34.03], [4.37, 8.95, 32.43], [2.18, 2.23, 32.45], [8.74, 8.95, 32.43], [2.18, 6.71, 32.45], [8.74, 6.71, 30.85], [8.74, 2.23, 30.85], [2.19, 6.73, 29.25], [8.74, 8.95, 29.24], [2.18, 2.2, 29.26], [8.74, 4.47, 29.32], [2.18, 8.94, 27.63], [6.55, 8.94, 27.63], [8.74, 4.54, 26.17], [6.66, 6.67, 26.08], [8.74, 8.86, 25.94], [6.45, 2.26, 26.13], [8.74, 2.28, 24.73]], "largest_force_eV_per_A": 0.021}, "notes_on_the_results": {"warnings": ["Alone, the slab of HfPdSn has states deep in its gap, as a face that isn't fully reconstructed does. Its bare levels, the dipole and the work may therefore be far from a real surface's.", "The joined cell has next to no gap in r²SCAN, so the offsets depend on how the states there are filled."]}, "run_times": ["structure search with the learned potential PET-MAD and D3 (132 atoms): 248 s on 16 vCPUs (AMD EPYC).", "r²SCAN+rVV10 potentials and edges of a bulk crystal in our DFT code, 2 runs (3 to 4 atoms): 8 to 12 s each on 16 vCPUs (AMD EPYC, Intel Xeon).", "HSE06 band edges of a bulk crystal in our DFT code, 2 runs (3 to 4 atoms): 8 to 9 s each on 16 vCPUs (AMD EPYC).", "r²SCAN+rVV10 relaxation of a slab in our DFT code, 3 runs (48 to 132 atoms): 24 to 431 s each on 16 vCPUs (AMD EPYC, Intel Xeon).", "r²SCAN+rVV10 single point of a slab in our DFT code (132 atoms): 506 s on 60 vCPUs (AMD EPYC).", "r²SCAN+rVV10 single point of a slab in our DFT code, 2 runs (48 to 84 atoms): 54 to 261 s each on 16 vCPUs (AMD EPYC, Intel Xeon)."]}